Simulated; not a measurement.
{"formula": "AgSb3S5", "space_group": "C2/m", "property": "infrared spectrum", "method": {"name": "r²SCAN, from the harmonic vibrations at Γ and the Born charges", "program": "dft", "known_error": "In our tests of r²SCAN on 200 measured infrared and Raman lines of 41 crystals, half of the frequencies were within 1.6% and nine in ten within 7%, soft ones worst, but no intensity was compared with a measurement."}, "notes": ["By symmetry, the optical modes are 16Ag + 8Bg, seen in Raman spectra alone; and 9Au + 18Bu, seen in infrared spectra alone.", "Only a few kinds of bond are examined in naming a mode's motion, so it may also stretch others.", "The lines are at their harmonic, transverse frequencies, and a negative one is imaginary. Stability away from Γ wasn't calculated. Intensities are areas, averaged over directions and for a mole of the formula as it's written. A relative one has the largest as 100, and is null where symmetry forbids the line. Brackets give the direction of the field that is absorbed. Only the main shares of the kinetic energy are given.", "The values leave out spin–orbit coupling.", "The remaining notes are on the crystal's structure and ground state.", "r²SCAN puts Cu's and Ag's filled d levels too high, so such a compound's gap is typically 0.6 to 1.1 eV too narrow, and can close."], "caution": "Some of these results are doubtful; see the notes after them.", "structure": {"cell": {"a": 13.368, "b": 3.936, "c": 16.307, "beta": 96.68}, "sites": [["Ag", "2a", 0, 0, 0], ["Ag", "2d", 0, 0.5, 0.5], ["Sb", "4i", 0.0201, 0, 0.2871], ["Sb", "4i", 0.2449, 0, 0.613], ["Sb", "4i", 0.285, 0, 0.1057], ["S", "4i", 0.0748, 0, 0.863], ["S", "4i", 0.145, 0, 0.4413], ["S", "4i", 0.3452, 0, 0.9671], ["S", "4i", 0.3515, 0, 0.7538], ["S", "4i", 0.4051, 0, 0.3528]], "relaxed_in": "r²SCAN", "starting_structure": "a guess, made by putting other elements into another crystal's structure, and relaxing or resizing it with learned potentials"}, "values": {"infrared_active_lines": 27, "strongest_line_cm-1": null, "as_calculated_for_the_unstable_structure": {"strongest_line_cm-1": null, "its_intensity_km_per_mol": null, "total_intensity_km_per_mol": 10474, "highest_polar_longitudinal_frequency_cm-1": 330, "lines": [{"frequency_cm-1": -64, "symmetry": "Au (∥ b)", "relative_intensity": 100, "raman_active": false, "kinetic_energy": "S 76%, Sb 23%", "motion": "stretches Sb–S"}, {"frequency_cm-1": -29, "symmetry": "Bg", "relative_intensity": null, "raman_active": true, "kinetic_energy": "S 51%, Sb 49%", "motion": "stretches Sb–S"}, {"frequency_cm-1": -8, "symmetry": "Au (∥ b)", "relative_intensity": 6, "raman_active": false, "kinetic_energy": "Sb 65%, Ag 28%"}, {"frequency_cm-1": 19, "symmetry": "Bg", "relative_intensity": null, "raman_active": true, "kinetic_energy": "Sb 96%"}, {"frequency_cm-1": 22, "symmetry": "Bu (⊥ b)", "relative_intensity": 24, "raman_active": false, "kinetic_energy": "S 40%, Sb 32%, Ag 28%"}, {"frequency_cm-1": 31, "symmetry": "Bu (⊥ b)", "relative_intensity": 19, "raman_active": false, "kinetic_energy": "Ag 50%, Sb 28%, S 22%"}, {"frequency_cm-1": 32, "symmetry": "Au (∥ b)", "relative_intensity": 3, "raman_active": false, "kinetic_energy": "Ag 82%"}, {"frequency_cm-1": 33, "symmetry": "Ag", "relative_intensity": null, "raman_active": true, "kinetic_energy": "Sb 68%, S 32%"}, {"frequency_cm-1": 41, "symmetry": "Au (∥ b)", "relative_intensity": 0, "raman_active": false, "kinetic_energy": "Ag 67%, Sb 30%"}, {"frequency_cm-1": 42, "symmetry": "Bg", "relative_intensity": null, "raman_active": true, "kinetic_energy": "Sb 60%, S 40%"}, {"frequency_cm-1": 47, "symmetry": "Bu (⊥ b)", "relative_intensity": 3, "raman_active": false, "kinetic_energy": "Ag 71%"}, {"frequency_cm-1": 50, "symmetry": "Bu (⊥ b)", "relative_intensity": 6, "raman_active": false, "kinetic_energy": "Ag 75%", "motion": "stretches Ag–S"}, {"frequency_cm-1": 56, "symmetry": "Ag", "relative_intensity": null, "raman_active": true, "kinetic_energy": "Sb 69%, S 31%"}, {"frequency_cm-1": 62, "symmetry": "Au (∥ b)", "relative_intensity": 31, "raman_active": false, "kinetic_energy": "Sb 82%"}, {"frequency_cm-1": 66, "symmetry": "Bg", "relative_intensity": null, "raman_active": true, "kinetic_energy": "Sb 91%"}, {"frequency_cm-1": 69, "symmetry": "Bu (⊥ b)", "relative_intensity": 0, "raman_active": false, "kinetic_energy": "Sb 61%, Ag 25%"}, {"frequency_cm-1": 74, "symmetry": "Ag", "relative_intensity": null, "raman_active": true, "kinetic_energy": "Sb 89%"}, {"frequency_cm-1": 81, "symmetry": "Bu (⊥ b)", "relative_intensity": 76, "raman_active": false, "kinetic_energy": "Sb 43%, S 40%, Ag 17%", "motion": "stretches Sb–S"}, {"frequency_cm-1": 89, "symmetry": "Au (∥ b)", "relative_intensity": 41, "raman_active": false, "kinetic_energy": "S 69%, Sb 31%", "motion": "stretches Sb–S"}, {"frequency_cm-1": 90, "symmetry": "Ag", "relative_intensity": null, "raman_active": true, "kinetic_energy": "Sb 66%, S 34%"}, {"frequency_cm-1": 94, "symmetry": "Bu (⊥ b)", "relative_intensity": 26, "raman_active": false, "kinetic_energy": "Sb 54%, S 23%, Ag 23%"}, {"frequency_cm-1": 119, "symmetry": "Bu (⊥ b)", "relative_intensity": 0, "raman_active": false, "kinetic_energy": "Sb 57%, Ag 24%, S 19%"}, {"frequency_cm-1": 119, "symmetry": "Ag", "relative_intensity": null, "raman_active": true, "kinetic_energy": "Sb 63%, S 37%"}, {"frequency_cm-1": 131, "symmetry": "Ag", "relative_intensity": null, "raman_active": true, "kinetic_energy": "Sb 82%, S 18%"}, {"frequency_cm-1": 134, "symmetry": "Bu (⊥ b)", "relative_intensity": 20, "raman_active": false, "kinetic_energy": "Sb 52%, S 36%", "motion": "stretches Sb–S"}, {"frequency_cm-1": 143, "symmetry": "Ag", "relative_intensity": null, "raman_active": true, "kinetic_energy": "Sb 64%, S 36%"}, {"frequency_cm-1": 157, "symmetry": "Bg", "relative_intensity": null, "raman_active": true, "kinetic_energy": "S 99%", "motion": "stretches Sb–S"}, {"frequency_cm-1": 163, "symmetry": "Ag", "relative_intensity": null, "raman_active": true, "kinetic_energy": "S 84%, Sb 16%"}, {"frequency_cm-1": 165, "symmetry": "Bu (⊥ b)", "relative_intensity": 30, "raman_active": false, "kinetic_energy": "Sb 47%, S 45%", "motion": "stretches Sb–S"}, {"frequency_cm-1": 168, "symmetry": "Au (∥ b)", "relative_intensity": 0, "raman_active": false, "kinetic_energy": "S 100%", "motion": "stretches Sb–S"}, {"frequency_cm-1": 168, "symmetry": "Bg", "relative_intensity": null, "raman_active": true, "kinetic_energy": "S 100%", "motion": "stretches Sb–S"}, {"frequency_cm-1": 173, "symmetry": "Ag", "relative_intensity": null, "raman_active": true, "kinetic_energy": "S 74%, Sb 26%", "motion": "stretches Sb–S"}, {"frequency_cm-1": 187, "symmetry": "Bu (⊥ b)", "relative_intensity": 1, "raman_active": false, "kinetic_energy": "S 80%, Ag 17%", "motion": "stretches Ag–S"}, {"frequency_cm-1": 192, "symmetry": "Ag", "relative_intensity": null, "raman_active": true, "kinetic_energy": "S 93%", "motion": "stretches Sb–S"}, {"frequency_cm-1": 209, "symmetry": "Bg", "relative_intensity": null, "raman_active": true, "kinetic_energy": "S 99%"}, {"frequency_cm-1": 210, "symmetry": "Au (∥ b)", "relative_intensity": 0, "raman_active": false, "kinetic_energy": "S 100%", "motion": "stretches Sb–S"}, {"frequency_cm-1": 212, "symmetry": "Bg", "relative_intensity": null, "raman_active": true, "kinetic_energy": "S 99%", "motion": "stretches Sb–S"}, {"frequency_cm-1": 213, "symmetry": "Bu (⊥ b)", "relative_intensity": 0, "raman_active": false, "kinetic_energy": "S 85%", "motion": "stretches Sb–S"}, {"frequency_cm-1": 214, "symmetry": "Au (∥ b)", "relative_intensity": 0, "raman_active": false, "kinetic_energy": "S 99%", "motion": "stretches Sb–S"}, {"frequency_cm-1": 222, "symmetry": "Bu (⊥ b)", "relative_intensity": 6, "raman_active": false, "kinetic_energy": "S 86%", "motion": "stretches Ag–S and Sb–S"}, {"frequency_cm-1": 233, "symmetry": "Ag", "relative_intensity": null, "raman_active": true, "kinetic_energy": "S 95%", "motion": "stretches Sb–S"}, {"frequency_cm-1": 237, "symmetry": "Bu (⊥ b)", "relative_intensity": 2, "raman_active": false, "kinetic_energy": "S 93%", "motion": "stretches Sb–S"}, {"frequency_cm-1": 241, "symmetry": "Ag", "relative_intensity": null, "raman_active": true, "kinetic_energy": "S 89%", "motion": "stretches Sb–S and Ag–S"}, {"frequency_cm-1": 244, "symmetry": "Bu (⊥ b)", "relative_intensity": 7, "raman_active": false, "kinetic_energy": "S 77%, Sb 22%", "motion": "stretches Sb–S"}, {"frequency_cm-1": 249, "symmetry": "Ag", "relative_intensity": null, "raman_active": true, "kinetic_energy": "S 98%"}, {"frequency_cm-1": 269, "symmetry": "Bu (⊥ b)", "relative_intensity": 4, "raman_active": false, "kinetic_energy": "S 89%", "motion": "stretches Sb–S"}, {"frequency_cm-1": 271, "symmetry": "Ag", "relative_intensity": null, "raman_active": true, "kinetic_energy": "S 92%", "motion": "stretches Sb–S"}, {"frequency_cm-1": 277, "symmetry": "Bu (⊥ b)", "relative_intensity": 2, "raman_active": false, "kinetic_energy": "S 91%", "motion": "stretches Sb–S"}, {"frequency_cm-1": 289, "symmetry": "Ag", "relative_intensity": null, "raman_active": true, "kinetic_energy": "S 85%", "motion": "stretches Sb–S"}, {"frequency_cm-1": 314, "symmetry": "Ag", "relative_intensity": null, "raman_active": true, "kinetic_energy": "S 91%", "motion": "stretches Sb–S"}, {"frequency_cm-1": 328, "symmetry": "Bu (⊥ b)", "relative_intensity": 2, "raman_active": false, "kinetic_energy": "S 82%, Sb 18%", "motion": "stretches Sb–S"}]}}, "ground_state": {"method": "r²SCAN", "program": "dft", "energy_above_hull_meV_per_atom": 35, "magnetic_order": "none"}, "notes_on_the_results": {"notes": ["The mode at 64i cm⁻¹ would give the strongest line if its frequency were real. No line or strength counts as a value, since the structure is unstable.", "The Born charges, as means over directions and each element's atoms, are 1.45 for Ag, 5.71 for Sb and −3.72 for S. A line's dipole needn't follow from the mean Born charges, since their principal values run from 1.16 to 1.87 for Ag, from 2.64 to 7.72 for Sb and from −6.53 to −0.67 for S.", "An imaginary frequency means that in r²SCAN the crystal would distort along that vibration. Moving the atoms along the vibration at 64i cm⁻¹ would lower the space group to C2."]}, "run_times": {"this_property": ["r²SCAN DFPT Γ-point phonons, permittivity and Born charges with their ground state (18 atoms, 120 k-points, further k-points of its own for the field's response): 7.3 min on 16 vCPUs (Intel Xeon)."]}}